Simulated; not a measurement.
{"formula": "CuAs10", "space_group": "P-1", "property": "Bader charges", "method": {"name": "r²SCAN+rVV10, with Bader's analysis of the density", "program": "our DFT code", "known_error": "In our tests on over 100 crystals, our DFT code's and VASP's mean charges of an element differed by 0.01 e in the median, and by about 0.3 e at most, in perchlorates, where our DFT code's match a calculation with all the electrons."}, "notes": ["Sites are numbered by element in the order of the structure's list, and are given only where an element's atoms differ by 0.05 e or more.", "A Bader charge is not an oxidation state: in a salt it's usually smaller, and in an alloy it also counts how the atoms share the space.", "Our own script averages the atoms' charges, and gives any maximum of the density on a bond between two like atoms of a non-metal or metalloid to those atoms."], "caution": "The crystal's structure or ground state is in some doubt; see the notes after the results.", "structure": {"cell": {"a": 7.566, "b": 12.126, "c": 12.415, "alpha": 70.98, "beta": 84.35, "gamma": 84.87}, "sites": [["Cu", "2i", 0.2247, 0.325, 0.2495], ["Cu", "2i", 0.2303, 0.6139, 0.9601], ["As", "2i", 0.039, 0.8134, 0.4176], ["As", "2i", 0.0392, 0.0448, 0.1882], ["As", "2i", 0.0453, 0.3249, 0.9577], ["As", "2i", 0.0536, 0.5931, 0.6951], ["As", "2i", 0.1584, 0.385, 0.7547], ["As", "2i", 0.1645, 0.121, -0.008], ["As", "2i", 0.1704, 0.616, 0.4969], ["As", "2i", 0.1847, 0.8482, 0.226], ["As", "2i", 0.213, 0.9372, 0.486], ["As", "2i", 0.2378, 0.707, 0.7589], ["As", "2i", 0.2269, 0.116, 0.2989], ["As", "2i", 0.2379, 0.4088, 0.0482], ["As", "2i", 0.4774, 0.9208, 0.7858], ["As", "2i", 0.485, 0.6573, 0.0299], ["As", "2i", 0.4875, 0.148, 0.5479], ["As", "2i", 0.4812, 0.4001, 0.7635], ["As", "2i", 0.4892, 0.3871, 0.2908], ["As", "2i", 0.4953, 0.1288, 0.7492], ["As", "2i", 0.49, 0.6419, 0.5064], ["As", "2i", 0.4843, 0.1334, 0.0106]], "relaxed_in": "r²SCAN+rVV10", "starting_structure": "a guess, made by putting other elements into another crystal's structure, and relaxing or resizing it with learned potentials"}, "values": {"mean_charges_e": {"Cu": 0.22, "As": -0.02}, "charges_of_unlike_sites_e": {"As1": 0.0, "As2": 0.03, "As3": -0.04, "As4": -0.08, "As5": 0.03, "As6": 0.01, "As7": 0.01, "As8": 0.0, "As9": 0.04, "As10": -0.12, "As11": -0.07, "As12": -0.14, "As13": 0.03, "As14": -0.05, "As15": -0.01, "As16": 0.01, "As17": -0.07, "As18": -0.01, "As19": 0.0, "As20": -0.01}, "mean_basin_volumes_Å3": {"Cu": 16.0, "As": 25.1}}, "ground_state": {"method": "r²SCAN+rVV10", "program": "our DFT code", "energy_above_hull_meV_per_atom": 4, "magnetic_order": "none"}, "notes_on_the_results": {"notes": ["The remaining notes are on the crystal's structure and ground state.", "The crystal's relaxation moved far from the starting structure.", "At its size, the gap in r²SCAN+rVV10 is typically 20 to 40% too narrow, by our tests, and can be under half the real one."]}, "run_times": {"this_property": ["Our DFT code, r²SCAN+rVV10 single point with Bader charges (44 atoms, 36 k-points): 1.7 min on 16 vCPUs (AMD EPYC)."]}}